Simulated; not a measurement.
{"material": "Fm-3m Ni(100) on Pnma MoO₃(100)", "family": "metals on semiconductors and insulators", "design": {"substrate": "MoO3", "film": "Ni", "fit": 1}, "method": "One abrupt interface between two stoichiometric slabs in vacuum, at 0 K, with the film strained to the substrate. Indices are on the axes of each space group's standard setting. Each crystal was relaxed beforehand in r²SCAN+rVV10 in VASP. The learned potential PET-MAD ranked its faces and endings, and with D3 chose the arrangement, and but for magnetic metals and some other magnets set the film's thinning and inner displacements and each slab's far face, which DFT holds as they are. r²SCAN+rVV10 in our DFT code (PAW, 480 eV, dipole correction) relaxed up to 6 Å on each side of the interface, and the same atoms of each slab alone, for up to three pairs of endings. The values are those of the pair with the highest work of separation less the cost of its two cuts, which is the potential's less what the bare slabs gain in DFT. Band edges are those of the unstrained bulk crystals in HSE06, plus any spin–orbit shift from r²SCAN in VASP, lined up by the atoms' potentials in each slab's middle, and followed to the interface along any field there.", "check_against_measurements": {"summary": "The barriers were compared with published measurements on 249 pairs, whatever face was measured and with a pair's two barriers related by its measured gap, and were 0.45 eV off for electrons and 0.53 for holes (root mean square), with the largest misses on wide gaps. Their differences between two substrates under one metal beat predicting none, though for electrons only narrowly without the gaps of over 5 eV, but those between two metals on one substrate didn't: they were 0.44 eV off against 0.38, though 70% of those measured at 0.2 eV or more had the right sign. The works were compared with those of 62 pairs, mostly from liquid drops on ceramics or glass and then raised by 28% (the median by which the solid metals' calculated surface energies exceed their liquids' measured surface tensions), and were 0.76 J/m² too high on average, most of all on nitrides, SiC and diamond, and their differences were worse than predicting none (1.04 against 0.54 J/m²). The dipole is unchecked. Where two metals' barriers were calculated to differ by 0.65 eV or more, the measured difference was typically a third of that, so a ranking of metals is the calculation's, and may not hold in real contacts. The 25 electron barriers that were calculated at 0.6 eV or less, with 1.5 eV or more for holes, were 0.5 eV too low on average. About a fifth of the library was added after this comparison: most of its magnets, ordered alloys and semimetals, every crystal of over 24 atoms, and those with Pr, Nd or a noble gas. Eleven electron barriers with those metals, seven of them Cr's, were then 0.77 eV off, or 0.43 without Cr on BN, which was 2.2 eV too low. Three more were stopped unfinished.", "properties": {"electron barrier": {"bar": "missed, with an error in a change of substrate of 0.63 eV, against a bar of 0.40 and 1.31 for predicting no change", "least_change_taken_as_resolved": "0.65 eV"}, "hole barrier": {"bar": "missed, with an error in a change of substrate of 0.80 eV, against a bar of 0.40 and 1.71 for predicting no change", "least_change_taken_as_resolved": "0.8 eV"}}, "failed": {"a barrier's change between two metals on one substrate": "an error of 0.44 eV, against a bar of 0.40 and 0.38 for predicting no change", "work of separation": "an error in a change of 1.04 J/m², against a bar of 0.45 and 0.54 for predicting no change"}}, "known_limit": "Against measurements of liquid metals on crystals with a gap, this method's works of separation did worse than predicting no change. They are those of ideal, clean faces, and can be many times the measured ones, above all on diamond, SiC and nitrides.", "warnings": ["Nothing tests how far the two crystals would react in time, or whether this interface could be grown. Other faces, endings or oxygen contents can give very different values."], "caution": "Some of these results are doubtful; see the notes after them.", "substrate": {"formula": "MoO3", "space_group": "Pnma", "lattice_lengths_A": [13.616, 3.687, 3.901], "face": "(100)", "cells_in_the_ending": 1, "outer_planes_before_relaxing": "O, MoO at 1.8 Å, O at 2.2 Å", "on_the_relaxed_bare_face": "each element's outermost atom lies at a depth of 0.0 Å for O and 1.7 Å for Mo", "hse06_gap_eV": 3.2, "r2scan_rvv10_gap_without_spin_orbit_coupling_eV": 2.25, "spin_orbit_coupling_included": true, "bare_ionisation_energy_eV": 9.52, "bare_electron_affinity_eV": 6.32}, "film": {"formula": "Ni", "space_group": "Fm-3m", "lattice_lengths_A": [3.469, 3.469, 3.469], "face": "(100)", "cells_in_the_ending": 1, "outer_planes_before_relaxing": "Ni, Ni at 1.7 Å", "note": "The lattice lengths are the unstrained crystal's, and the bare levels the strained film's.", "bare_work_function_eV": 5.11}, "fit": "5 cells of Ni(100) on 2 of MoO₃(100), with [031] along [011], in 28.8 Å² and 83 atoms; the film is strained by +0.6% and −4.9% in the plane and +2.4% along its normal", "values": {"electron_barrier_eV": 0.23, "hole_barrier_eV": 2.97, "work_of_separation_J_per_m2": 1.53, "shortest_distance_across_A": 1.89, "interface_dipole_eV": -1.45}, "standard_errors": {"electron_barrier_eV": 0.2, "hole_barrier_eV": 0.2, "interface_dipole_eV": 0.2}, "definitions": {"electron_barrier_eV": "The substrate's conduction edge less the Fermi level.", "hole_barrier_eV": "The Fermi level less the substrate's valence edge.", "work_of_separation_J_per_m2": "The energy to part the interface into two relaxed slabs, with the film still strained.", "shortest_distance_across_A": "The shortest distance between an atom of the substrate and one of the film.", "interface_dipole_eV": "How far joining raises the film's levels against the substrate's, from where a common vacuum level puts them.", "standard_errors": "Rough allowances for tied endings, a field in a slab, charge in r²SCAN's bands or a semimetal's gap on the k-mesh. They aren't statistical, and leave out the method's own error."}, "search": ["the learned potential PET-MAD, with D3's dispersion, relaxed 32 placings, and has a work of separation of 1.56 J/m² for this one", "MoO₃ ends, before relaxing and in one cell of its face, in O, MoO at 1.8 Å, O at 2.2 Å", "in the search, ferromagnetic Ni kept its bulk's structure throughout"], "other_endings": [], "bonding": "shortest distance across 1.89 Å (Ni–O, the film's atom first); contacts within 1.17 times their covalent radii and 0.7 Å of both atoms' shortest: Ni–O 13.9 per nm² at 1.89–1.92 Å", "structure": {"cell_A": [[3.687, 3.901, 0.0], [-3.687, 3.901, 0.0], [0.0, 0.0, 46.08]], "symbols": "O Mo O O O O Mo O O Mo O O O O Mo O O Mo O O O O Mo O O Mo O O O O Mo O O Mo O O O O Mo O O Mo O O O O Mo O Ni Ni Ni Ni Ni Ni Ni Ni Ni Ni Ni Ni Ni Ni Ni Ni Ni Ni Ni Ni Ni Ni Ni Ni Ni Ni Ni Ni Ni Ni Ni Ni Ni Ni Ni", "substrate_atoms": 48, "positions_from_the_learned_potential_A": [[-2.77, 4.01, 7.04], [-2.77, 4.18, 8.7], [0.92, 2.02, 8.92], [-0.93, 3.89, 9.24], [0.92, 3.9, 11.08], [-0.93, 5.78, 11.38], [2.76, 3.61, 11.61], [2.77, 3.77, 13.27], [0.92, 1.82, 13.87], [0.92, 1.65, 15.53], [0.92, 3.82, 15.75], [-0.92, 5.85, 16.06], [0.92, 1.95, 17.88], [-0.92, 3.98, 18.19], [-0.92, 6.15, 18.41], [-0.92, 5.99, 20.08], [-2.77, 4.04, 20.67], [-2.77, 4.2, 22.33], [0.92, 2.04, 22.57], [-0.92, 3.92, 22.95], [0.92, 3.92, 24.72], [-0.9, 5.78, 25.07], [2.77, 3.62, 25.11], [2.76, 3.86, 26.9], [0.92, 4.01, 7.04], [0.92, 4.18, 8.7], [0.92, 5.92, 8.92], [2.76, 3.89, 9.24], [-2.77, 3.9, 11.08], [-0.93, 1.88, 11.38], [-0.92, 3.61, 11.61], [-0.92, 3.77, 13.27], [0.92, 5.72, 13.87], [0.92, 5.55, 15.53], [-2.77, 3.82, 15.75], [-0.92, 1.95, 16.06], [0.92, 5.85, 17.88], [2.77, 3.98, 18.19], [-0.92, 2.25, 18.41], [-0.92, 2.08, 20.08], [0.92, 4.04, 20.67], [0.92, 4.2, 22.33], [0.93, 5.94, 22.57], [2.77, 3.9, 22.95], [-2.76, 3.96, 24.71], [-0.94, 1.89, 25.04], [-0.92, 3.62, 25.12], [-0.92, 3.82, 26.93], [-1.3, 2.66, 39.04], [-0.57, 1.1, 37.26], [-1.3, 2.66, 35.48], [-0.57, 1.1, 33.71], [-1.3, 2.66, 31.93], [-0.57, 1.1, 30.16], [-1.3, 2.66, 28.38], [0.91, 1.88, 39.04], [-2.04, 4.22, 37.26], [0.91, 1.88, 35.48], [-2.04, 4.22, 33.71], [0.91, 1.88, 31.93], [-2.04, 4.22, 30.16], [0.91, 1.88, 28.38], [1.65, 4.22, 39.04], [2.38, 2.66, 37.26], [1.65, 4.22, 35.48], [2.38, 2.66, 33.71], [1.65, 4.22, 31.93], [2.38, 2.66, 30.16], [1.65, 4.22, 28.38], [0.17, 7.35, 39.04], [0.91, 5.78, 37.26], [0.17, 7.35, 35.48], [0.91, 5.78, 33.71], [0.17, 7.35, 31.93], [0.91, 5.78, 30.16], [0.17, 7.35, 28.38], [-0.57, 5.0, 39.04], [0.17, 3.44, 37.26], [-0.57, 5.0, 35.48], [0.17, 3.44, 33.71], [-0.57, 5.0, 31.93], [0.17, 3.44, 30.16], [-0.57, 5.0, 28.38]], "relaxed_positions_A": [[-2.77, 4.01, 7.04], [-2.77, 4.18, 8.7], [0.92, 2.02, 8.92], [-0.93, 3.89, 9.24], [0.92, 3.9, 11.08], [-0.93, 5.78, 11.38], [2.76, 3.61, 11.61], [2.77, 3.77, 13.27], [0.92, 1.82, 13.87], [0.92, 1.65, 15.53], [0.92, 3.82, 15.75], [-0.92, 5.85, 16.06], [0.92, 1.95, 17.88], [-0.92, 3.98, 18.19], [-0.92, 6.15, 18.41], [-0.92, 5.99, 20.08], [-2.77, 4.04, 20.67], [-2.76, 4.15, 22.33], [0.92, 2.03, 22.55], [-0.92, 3.95, 22.95], [0.91, 3.9, 24.7], [-0.91, 5.79, 25.1], [2.77, 3.65, 25.11], [2.77, 3.86, 26.93], [0.92, 4.01, 7.04], [0.92, 4.18, 8.7], [0.92, 5.92, 8.92], [2.76, 3.89, 9.24], [-2.77, 3.9, 11.08], [-0.93, 1.88, 11.38], [-0.92, 3.61, 11.61], [-0.92, 3.77, 13.27], [0.92, 5.72, 13.87], [0.92, 5.55, 15.53], [-2.77, 3.82, 15.75], [-0.92, 1.95, 16.06], [0.92, 5.85, 17.88], [2.77, 3.98, 18.19], [-0.92, 2.25, 18.41], [-0.92, 2.08, 20.08], [0.92, 4.04, 20.67], [0.92, 4.15, 22.33], [0.93, 5.93, 22.56], [2.77, 3.93, 22.95], [-2.75, 3.95, 24.69], [-0.95, 1.9, 25.06], [-0.92, 3.65, 25.12], [-0.91, 3.81, 26.93], [-1.3, 2.66, 39.05], [-0.57, 1.1, 37.27], [-1.3, 2.66, 35.5], [-0.57, 1.1, 33.72], [-1.31, 2.67, 31.95], [-0.58, 1.12, 30.18], [-1.3, 2.65, 28.4], [0.91, 1.88, 39.05], [-2.04, 4.22, 37.27], [0.91, 1.88, 35.5], [-2.04, 4.22, 33.72], [0.91, 1.88, 31.94], [-2.06, 4.21, 30.17], [0.91, 1.88, 28.53], [1.65, 4.22, 39.05], [2.38, 2.66, 37.27], [1.65, 4.22, 35.5], [2.38, 2.66, 33.72], [1.65, 4.23, 31.95], [2.4, 2.65, 30.17], [1.64, 4.25, 28.39], [0.17, 7.34, 39.05], [0.91, 5.78, 37.27], [0.17, 7.34, 35.5], [0.91, 5.78, 33.72], [0.17, 7.34, 31.95], [0.91, 5.78, 30.15], [0.18, 7.32, 28.39], [-0.57, 5.0, 39.05], [0.17, 3.44, 37.27], [-0.57, 5.0, 35.5], [0.17, 3.44, 33.72], [-0.56, 5.0, 31.95], [0.19, 3.46, 30.17], [-0.57, 5.02, 28.37]], "largest_force_eV_per_A": 0.071}, "notes_on_the_results": {"warnings": ["The Fermi level has reached r²SCAN's own conduction band, whose carriers hold it back, so the barriers are less sure. The edges are read just behind the relaxed atoms."]}, "run_times": ["structure search with the learned potential PET-MAD and D3 (83 atoms): 146 s on 16 vCPUs (Intel Xeon).", "r²SCAN+rVV10 potentials and edges of a bulk crystal in our DFT code (16 atoms): 6 s on 16 vCPUs (AMD EPYC).", "HSE06 band edges of a bulk crystal in our DFT code (16 atoms): 13 s on 16 vCPUs (Intel Xeon).", "r²SCAN+rVV10 relaxation of a slab in our DFT code, 3 runs (35 to 83 atoms): 141 to 1,369 s each on 16 vCPUs (Intel Xeon).", "r²SCAN+rVV10 single point of a slab in our DFT code, 3 runs (35 to 83 atoms): 63 to 620 s each on 16 vCPUs (Intel Xeon)."]}